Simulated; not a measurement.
{"series": "Selective deposition: MoO₂Br₂ [dibromodioxomolybdenum] on a layer of each inhibitor on bare TiN(100)", "what_changes": "the inhibitor", "about": "These values are gathered from the members' own records, and the series may have further members that aren't given here. A pair of members is compared in the methods that have both. The methods disagree on it if two put it in opposite orders, each by more than any stated margin, and it's otherwise too close to tell if one is within that margin. Signs are counted likewise. A percentage is null where the mean size is within the margin. Agreement between methods doesn't show that they're right.", "quantities": [{"quantity": "the whole precursor's adsorption energy on the full layer, in eV", "methods_and_checks": ["Plane-wave PAW DFT on slabs in the DFT code. Learned potentials proposed the structures, r²SCAN+rVV10 converged them, and any other method is a single point on those. Energies have no zero-point terms. Each member has the fastest of its searched reactions, by transition-state theory at 250 °C and 10 Pa, so the sort can change along the series. A product can fall back until its by-product leaves, or until a further step uses it up, which is assumed to take a second. An H atom that splits off an arriving molecule on a metal is assumed not to return. The layer is one packing in a small periodic cell, on an ideal slab, and a missing molecule repeats in every cell. A real layer has a range of gaps, and boundaries and dirt, and can spread aside to make room. A co-reactant can also change it, as by hydrolysing a silane's remaining ligands. So these numbers don't say whether a real film grows. No barrier in a layer has been checked against a measurement. Forty cases on layers were searched again, from another seed and with twice the effort. In r²SCAN+rVV10, 76 bound states moved by 0.06 eV on average (5% of the binding), and three were lower by 0.2 to 0.9 eV. 126 reactions' tops moved by 0.15 eV (13% of their mean distance from the gas's level): 12 were lower by 0.2 to 1.3 eV, and 14 higher by 0.2 to 1.0. So the fastest rate at 250 °C moved over a hundredfold on 17 of 75 faces. Both searches share their potentials and their rules for sites, and can miss the same path. These are calculated steps on ideal slabs, and no forecast of whether or where a film grows, even where the methods agree. A rule that we built on such steps called 22 of 50 published cases of selective deposition rightly (44%), where always saying “no selectivity” gets 25."], "members": [{"member": "AcOH [acetic acid]", "note": "It's held by a transfer of charge, with no bond, and so this depends on its coverage.", "r²SCAN+rVV10": -0.87, "rev-vdW-DF2": -0.65, "optB88-vdW": -0.85}, {"member": "BuSH [butanethiol]", "r²SCAN+rVV10": -0.41, "rev-vdW-DF2": -0.34, "optB88-vdW": -0.47}, {"member": "SiMe₂(NMe₂)₂ [bis(dimethylamino)dimethylsilane]", "r²SCAN+rVV10": -4.1, "rev-vdW-DF2": -3.38, "optB88-vdW": -3.66}, {"member": "aniline", "note": "It binds more strongly beyond a barrier to its entry.", "r²SCAN+rVV10": -0.44, "rev-vdW-DF2": -0.37, "optB88-vdW": -0.51}]}, {"quantity": "the whole precursor's adsorption energy on the layer with one molecule missing, in eV", "methods_and_checks": ["Plane-wave PAW DFT on slabs in the DFT code. Learned potentials proposed the structures, r²SCAN+rVV10 converged them, and any other method is a single point on those. Energies have no zero-point terms. Each member has the fastest of its searched reactions, by transition-state theory at 250 °C and 10 Pa, so the sort can change along the series. A product can fall back until its by-product leaves, or until a further step uses it up, which is assumed to take a second. An H atom that splits off an arriving molecule on a metal is assumed not to return. The layer is one packing in a small periodic cell, on an ideal slab, and a missing molecule repeats in every cell. A real layer has a range of gaps, and boundaries and dirt, and can spread aside to make room. A co-reactant can also change it, as by hydrolysing a silane's remaining ligands. So these numbers don't say whether a real film grows. No barrier in a layer has been checked against a measurement. Forty cases on layers were searched again, from another seed and with twice the effort. In r²SCAN+rVV10, 76 bound states moved by 0.06 eV on average (5% of the binding), and three were lower by 0.2 to 0.9 eV. 126 reactions' tops moved by 0.15 eV (13% of their mean distance from the gas's level): 12 were lower by 0.2 to 1.3 eV, and 14 higher by 0.2 to 1.0. So the fastest rate at 250 °C moved over a hundredfold on 17 of 75 faces. Both searches share their potentials and their rules for sites, and can miss the same path. These are calculated steps on ideal slabs, and no forecast of whether or where a film grows, even where the methods agree. A rule that we built on such steps called 22 of 50 published cases of selective deposition rightly (44%), where always saying “no selectivity” gets 25."], "members": [{"member": "AcOH [acetic acid]", "r²SCAN+rVV10": -2.94, "rev-vdW-DF2": -2.16, "optB88-vdW": -2.53}, {"member": "BuSH [butanethiol]", "note": "It binds more strongly beyond a barrier to its entry.", "r²SCAN+rVV10": -0.48, "rev-vdW-DF2": -0.4, "optB88-vdW": -0.57}, {"member": "SiMe₂(NMe₂)₂ [bis(dimethylamino)dimethylsilane]", "r²SCAN+rVV10": -5.11, "rev-vdW-DF2": -4.35, "optB88-vdW": -4.59}, {"member": "aniline", "r²SCAN+rVV10": -3.92, "rev-vdW-DF2": -3.39, "optB88-vdW": -3.67}]}, {"quantity": "the energy of the fastest reaction's top on the layer with one molecule missing, from the reactants, in eV"}, {"quantity": "the energy of the fastest reaction's top on the full layer, from the reactants, in eV"}]}